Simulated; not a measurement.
{"title": "Ordered monolayers of R–SH (R = benzyl) on bare Ru(0001)", "method": "Plane-wave PAW DFT in VASP 6.6.1, at 0 K with no vibrations. rev-vdW-DF2 relaxed the structures, and r²SCAN+rVV10, optB88-vdW and BEEF-vdW are single points on those. The three vdW-DFs use VASP's recommended PAW datasets at 500 eV, and r²SCAN+rVV10 harder ones at 600 eV. The single points have real-space projectors, a dipole correction and on a metal a finer mesh of k-points than the relaxations. Smearing is Gaussian, of 0.15 eV on a metal and otherwise 0.03, and energies are extrapolated to none. At each density, rigid molecules with extended chains were packed from random starts, the learned potential PET-MAD-S with D3 relaxed and varied the best of those, and DFT relaxed the lowest few. The free molecule is the lowest of up to four conformers, with its chain extended. Further searches started with a ring lying flat on the face, and at each density also with an upright molecule beside it. That one had to stay bound to the face.", "known_errors": "This kind of calculation missed our marks against measured monolayers, each of which was compared at its measured density, or else at the one with the lowest energy per molecule. For 33 layers the change of work function was off by 0.5 to 0.6 eV (69 to 87%, by the functional), mostly too negative, which is about as poor as guessing one value. Only 8 of those were measured from a clean face, and there rev-vdW-DF2 was off by 0.4 eV (56%). The tilts of 22 were off by 23° (109%), mostly too large. The thicknesses of 13 were off by 18%, and the densities of 18 by 19%, both mostly too small. The energies are unchecked. A second, harder search of 55 random layers found a packing over 0.1 eV lower for 3 of them, by up to 0.3 eV (16%). It moved their changes of work function, which depend strongly on the packing, by about 0.14 eV (12%) on average, and by up to 1.6 eV. Finer k-points moved 16 layers' energies by at most 0.02 eV (0.3% on average). The layer is a perfect crystal with at most three molecules in its cell, on a flat face. So small a cell can space the heads unevenly, which overstates a layer's crowding. A real layer has disordered chains, domains and pinholes, and may rebuild the face, as thiolates do on Cu, Ag and Au by binding adatoms. The search started from the stated form of the head, with acidic protons free to move, so another form may be lower. No barrier to forming the layer, or to its falling apart, was calculated. The energies leave out the entropy that a gas loses on binding, and any solvent, so they don't by themselves say which density forms. ", "face": {"name": "bare Ru(0001)", "made": "The slab was cut from the bulk crystal, with 4 atomic layers. The lowest 2 are held at the bulk's places. It keeps the lattice constants of r²SCAN+rVV10, and was relaxed again in each layer's own cell."}, "molecule": {"formula": "C₇H₈S", "smiles": "SCc1ccccc1", "R": "benzyl"}, "equation": "R–SH → RS* + ½ H₂", "notation": "* marks what is on the face, and a negative energy is downhill from the clean face and the gas. A tilt is from the face's normal, and the thickness runs from the clean face's highest atom to each molecule's highest, both other than H, and is averaged over the cell's molecules. The change of work function is that of the vacuum level over the face, against that under the slab.", "layers": [{"molecules_per_nm²": 4.54, "area_per_molecule_Å²": 22.0, "molecules_in_the_cell": 2, "k_points": "5×9", "energy_of_the_equation_per_molecule_eV": {"rev-vdW-DF2": -2.45, "r²SCAN+rVV10": -2.65, "optB88-vdW": -2.51, "BEEF-vdW": -1.82}, "energy_per_area_in_rev-vdW-DF2_eV_per_nm²": -11.1, "change_of_work_function_eV": {"rev-vdW-DF2": -1.79, "r²SCAN+rVV10": -1.78, "optB88-vdW": -1.75, "BEEF-vdW": -1.61}, "work_function_of_the_clean_slab_eV": {"rev-vdW-DF2": 5.33, "r²SCAN+rVV10": 5.16, "optB88-vdW": 5.32, "BEEF-vdW": 5.23}, "tilt_of_each_tail_degrees": [30, 39], "thickness_Å": 6.7, "each_molecule's_bonds_to_the_face_Å": ["S–Ru 2.35, S–Ru 2.38, S–Ru 3.00", "S–Ru 2.32, S–Ru 2.33, S–Ru 2.34"], "packings_relaxed_with_the_potential": 80, "DFT's_other_packings_above_it_eV_per_molecule": [0.03, 0.03]}, {"molecules_per_nm²": 3.97, "area_per_molecule_Å²": 25.2, "molecules_in_the_cell": 2, "k_points": "6×6", "energy_of_the_equation_per_molecule_eV": {"rev-vdW-DF2": -2.56, "r²SCAN+rVV10": -2.78, "optB88-vdW": -2.6, "BEEF-vdW": -1.96}, "energy_per_area_in_rev-vdW-DF2_eV_per_nm²": -10.2, "change_of_work_function_eV": {"rev-vdW-DF2": -1.93, "r²SCAN+rVV10": -1.93, "optB88-vdW": -1.89, "BEEF-vdW": -1.74}, "work_function_of_the_clean_slab_eV": {"rev-vdW-DF2": 5.36, "r²SCAN+rVV10": 5.18, "optB88-vdW": 5.33, "BEEF-vdW": 5.24}, "tilt_of_each_tail_degrees": [55, 58], "thickness_Å": 6.4, "each_molecule's_bonds_to_the_face_Å": ["S–Ru 2.32, S–Ru 2.32, S–Ru 2.44", "S–Ru 2.30, S–Ru 2.31, S–Ru 2.32"], "packings_relaxed_with_the_potential": 80, "DFT's_other_packings_above_it_eV_per_molecule": [0.0, 0.05]}, {"molecules_per_nm²": 3.17, "area_per_molecule_Å²": 31.5, "molecules_in_the_cell": 2, "k_points": "5×6", "energy_of_the_equation_per_molecule_eV": {"rev-vdW-DF2": -3.19, "r²SCAN+rVV10": -3.44, "optB88-vdW": -3.04, "BEEF-vdW": -2.21}, "energy_per_area_in_rev-vdW-DF2_eV_per_nm²": -10.1, "change_of_work_function_eV": {"rev-vdW-DF2": -1.86, "r²SCAN+rVV10": -1.86, "optB88-vdW": -1.82, "BEEF-vdW": -1.66}, "work_function_of_the_clean_slab_eV": {"rev-vdW-DF2": 5.35, "r²SCAN+rVV10": 5.17, "optB88-vdW": 5.32, "BEEF-vdW": 5.23}, "tilt_of_each_tail_degrees": [102, 60], "thickness_Å": 4.4, "each_molecule's_bonds_to_the_face_Å": ["C–Ru 2.18, C–Ru 2.21, C–Ru 2.24, C–Ru 2.26, C–Ru 2.30, C–Ru 2.31, S–Ru 2.35, S–Ru 2.39, S–Ru 2.58", "S–Ru 2.32, S–Ru 2.37, S–Ru 2.38"], "packings_relaxed_with_the_potential": 57, "doubts": ["Some of these results are doubtful; see the notes after them."], "notes_on_the_results": {"doubts": ["A ring has leant over, and binds the metal through its own carbons, so its values are unlike an upright layer's, which in BEEF-vdW is often the lower."]}}], "between_the_densities": {"molecules_per_nm²_with_the_lowest_energy_per_molecule": {"rev-vdW-DF2": 3.17, "r²SCAN+rVV10": 3.17, "optB88-vdW": 3.17, "BEEF-vdW": 3.17}, "one_density_is_within_0.05_eV_of_the_lowest_in_every_method": true, "energy_of_each_added_molecule_eV": {"from 3.17 to 3.97 per nm²": {"rev-vdW-DF2": 0.0, "r²SCAN+rVV10": -0.1, "optB88-vdW": -0.8, "BEEF-vdW": -1.0}, "from 3.97 to 4.54 per nm²": {"rev-vdW-DF2": -1.7, "r²SCAN+rVV10": -1.7, "optB88-vdW": -1.9, "BEEF-vdW": -0.8}}, "note": "An added molecule's energy is a small difference between two layers, which magnifies their errors several times."}, "structure_of_one_layer": {"molecules_per_nm²": 4.54, "cell_Å": [[-9.44, 2.336, 0.0], [0.0, -4.671, 0.0], [0.0, 0.0, 30.0]], "atoms_Å": ["Ru -6.74 -0.78 1.00 held", "Ru -5.39 -1.56 3.13 held", "Ru -6.75 -0.78 5.25", "Ru -5.35 -1.59 7.38", "Ru -8.09 1.56 1.00 held", "Ru -6.74 0.78 3.13 held", "Ru -8.09 1.56 5.26", "Ru -6.74 0.75 7.34", "Ru -4.05 -0.78 1.00 held", "Ru -2.70 -1.56 3.13 held", "Ru -4.05 -0.78 5.28", "Ru -2.72 -1.55 7.32", "Ru -5.39 -3.11 1.00 held", "Ru -4.05 0.78 3.13 held", "Ru -5.39 -3.12 5.27", "Ru -4.03 0.79 7.33", "Ru -1.35 -0.78 1.00 held", "Ru 0.00 -1.56 3.13 held", "Ru -1.34 -0.78 5.26", "Ru -0.03 -1.56 7.35", "Ru -2.70 -3.11 1.00 held", "Ru -1.35 -3.89 3.13 held", "Ru -2.70 -3.12 5.27", "Ru -1.38 -3.87 7.39", "Ru 0.00 -3.11 1.00 held", "Ru -8.09 -1.56 3.13 held", "Ru -0.00 -3.12 5.27", "Ru -8.10 -1.59 7.36", "S -10.21 -0.28 9.32", "C -11.52 0.73 10.23", "C -11.91 0.08 11.52", "C -11.45 0.61 12.73", "C -11.84 0.06 13.95", "C -12.69 -1.05 13.97", "C -13.14 -1.60 12.76", "C -12.75 -1.03 11.54", "H -12.42 0.87 9.59", "H -11.05 1.71 10.38", "H -10.79 1.49 12.71", "H -11.48 0.50 14.88", "H -13.00 -1.49 14.92", "H -13.80 -2.46 12.78", "H -13.11 -1.45 10.59", "S -6.74 -0.79 9.08", "C -6.84 -0.00 10.81", "C -7.22 -0.92 11.92", "C -6.31 -1.83 12.47", "C -6.66 -2.61 13.57", "C -7.93 -2.49 14.14", "C -8.85 -1.60 13.59", "C -8.50 -0.82 12.48", "H -7.56 0.82 10.66", "H -5.83 0.42 10.91", "H -5.31 -1.93 12.03", "H -5.94 -3.31 13.99", "H -8.20 -3.11 15.00", "H -9.84 -1.48 14.03", "H -9.21 -0.11 12.07"]}, "run_times": ["rev-vdW-DF2 relaxation of a molecule in VASP, with the learned potential PET-MAD-S choosing the steps, 2 runs (16 atoms): 227 to 473 s each on 32 vCPUs (AMD EPYC).", "single points of a molecule in VASP, in rev-vdW-DF2, optB88-vdW, BEEF-vdW (16 atoms): 255 s on 32 vCPUs (AMD EPYC).", "single points of a molecule in VASP, in r²SCAN+rVV10 (16 atoms): 181 s on 32 vCPUs (AMD EPYC).", "rev-vdW-DF2 relaxation of a molecule in VASP, with the learned potential PET-MAD-S choosing the steps (2 atoms): 160 s on 8 vCPUs (AMD EPYC).", "single points of a molecule in VASP, in rev-vdW-DF2, optB88-vdW, BEEF-vdW (2 atoms): 206 s on 8 vCPUs (AMD EPYC).", "single points of a molecule in VASP, in r²SCAN+rVV10 (2 atoms): 183 s on 8 vCPUs (AMD EPYC).", "search over packings with the learned potential PET-MAD-S and D3, 5 runs (58 to 70 atoms): 319 to 631 s each on 32 vCPUs (AMD EPYC).", "rev-vdW-DF2 relaxation in VASP, with the learned potential PET-MAD-S choosing the steps, 7 runs (58 to 70 atoms): 1,561 to 3,200 s each on 32 vCPUs (AMD EPYC).", "rev-vdW-DF2 relaxation in VASP, with the learned potential PET-MAD-S choosing the steps, 13 runs (20 to 40 atoms): 1,023 to 5,004 s each on 16 vCPUs (AMD EPYC, Intel Xeon).", "single points in VASP, in rev-vdW-DF2, optB88-vdW, BEEF-vdW, 6 runs (58 to 70 atoms): 2,111 to 4,913 s each on 32 vCPUs (AMD EPYC, Intel Xeon).", "single points in VASP, in rev-vdW-DF2, optB88-vdW, BEEF-vdW, 6 runs (28 to 40 atoms): 2,491 to 7,009 s each on 16 vCPUs (AMD EPYC, Intel Xeon).", "single points in VASP, in r²SCAN+rVV10, 6 runs (28 to 70 atoms): 3,014 to 8,623 s each on 32 vCPUs (AMD EPYC, Intel Xeon).", "single points in VASP, in rev-vdW-DF2, with spin, 3 runs (58 to 70 atoms): 668 to 1,638 s each on 32 vCPUs (AMD EPYC).", "search over packings with the learned potential PET-MAD-S and D3, 2 runs (35 atoms): 179 to 257 s each on 16 vCPUs (AMD EPYC, Intel Xeon)."]}